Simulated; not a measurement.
{"film": "amorphous InGaZnO₄ (cooled at 3 K/ps)", "defect": "two H in an oxygen vacancy", "series": "Pairs of H in oxygen vacancies in amorphous InGaZnO₄ (cooled at 3 K/ps), from site to site", "method": "Plane-wave PAW DFT in our DFT code, at the one k-point (¼, ¼, ¼) and at the film's own fixed lattice. r²SCAN found the structures, with the middle of a smooth cutoff at 330 eV in the searches and then at 540 eV. HSE06, DD-PBE0 and HISS are single points at those structures, at 510 eV. DD-PBE0 has 1/ε∞ = 0.275 of exact exchange, by the film's calculated ε∞, and HISS is a double range-separated hybrid. An even number of electrons was relaxed without spin, and then tested for a lower magnetic state in r²SCAN, but in the hybrids only at saddles with a narrow gap. \"HSE06, relaxed\" is no single point, but has each structure converged again in HSE06. At each charge DFT relaxed starting structures about the site, and for a full shell that stayed there a learned potential proposed more. The lowest form at the site was taken, which needn't be the lowest in the cell. Where hops were searched, it then settled, step by step, into any lower minimum that it reaches with its electrons kept, either over less than 0.2 eV or, if that minimum is no hop away, by a way no higher than its lowest hop. Values are for the settled form unless they say otherwise. At charge 0 only forms with both H on metals were searched, and others may lie lower. At +2, which was searched less widely, the pair is H₂, or one H on metal with a hydroxyl near it. A hop moves an O or H by over 1.5 Å to another site, or changes what an H is bonded to. It keeps any trapped electrons at every minimum and saddle on its way, and in r²SCAN has a barrier back of at least 0.15 eV. Its barrier is r²SCAN's highest saddle over the start, with no zero-point energy or correction for images. Where it has several, those within 0.1 eV of that one were tested too, and some lower ones, as where its prefactor is large. Its rate adds the waiting time over any of them that lengthens the wait by a quarter or more in some method. An untested one may still be the slowest. A rate is along that one way, and counts no time in any minimum but the start. A hop's end may fall further. A single hop may be undone, so these aren't the activation energies of diffusion. Climbing-image nudged elastic bands (NEBs) ran towards the likeliest neighbouring minima. A saddle was sought at each hump, and any that converged was relaxed down both sides, until saddles, or NEBs with no hump, joined the two ends, or a few rounds had run. The lowest hops found are given, with each sort of end in turn. Rates are from harmonic transition-state theory with quantum modes and no thermal expansion, times Skodje and Truhlar's tunnelling factor for a parabolic barrier. A prefactor is one saddle's rate divided by exp(−barrier/kT), so it includes the zero-point energy, which the barrier leaves out. Every method's rate has r²SCAN's prefactor, in which any other mode within 15 cm⁻¹ of zero counts as 15. The modes are the whole cell's, at the lower cutoff. Structures and charges are r²SCAN's. In, Ga and Zn count as bonded to O within 2.65, 2.35 and 2.5 Å, and to H within 2.45, 2.2 and 2.25. A bond to O is broken or made if it passes that by 0.15 Å on both sides. Coordinates are in Å from the O, the vacant site, the H or the middle of two H.", "film's_making": "The film is modelled by 8 cubic, periodic and stoichiometric cells of 168 atoms, with no surface and no hydrogen of their own. A learned potential cooled each from a melt, at 3 K/ps from 1,900 to 700 K, at no pressure. r²SCAN relaxed the cells to zero pressure, though a cube keeps a shear stress of about 1 GPa, and aged them: it put a vacancy (neutral, and +2) or a proton at each O, or a hydride beside each metal atom, relaxed, undid that and relaxed again, and kept any form that was over 0.04 eV lower with no O–O or metal–metal bond. A wider search can still find lower ones. A sputtered or ALD film isn't made so, and its structure may differ.", "known_errors": "At 34 sites r²SCAN's search was repeated with twice the effort and another seed. Of their 50 lowest barriers, 37 stayed within 0.05 eV. The rest moved by a median of 24%, and three several-fold, mostly as the defect began in another form. At the full cutoff and with opposite finite differences, 12 hops' r²SCAN prefactors moved by 0.08 of a decade (root mean square; 20%), but the harmonic approximation itself wasn't tested. Converged again in cells eight times as large, in r²SCAN at the lower cutoff, 61 barriers moved by 0.10 eV (root mean square; 12% of their mean), and most where the defect rearranges the film widely. Nine more had saddles whose filled level lay over r²SCAN's conduction edge or within 0.3 eV of it, and at least four of those ionised. Even with their electrons kept at the defect, the nine fell by 25% on average (17% in HSE06 at those structures), and two by over 75%. At the same structures, 31 r²SCAN barriers differed in VASP by 0.05 eV (root mean square; 6%). Against the RPA at the same structures, 36 barriers of defects with H were on average 12% lower in r²SCAN, and 7 to 8% in HSE06 and DD-PBE0, while HISS's scattered by 12%. For 24 of bare vacancies, the root mean square difference was 5% in HSE06 and DD-PBE0, 10% in r²SCAN and 14% in HISS.", "lab_check": "We found no measured barrier or rate that is known to be this defect's, so these values are unchecked. Models of films' anneals and transistors' drift that were built on like calculations have missed their tests against measurements.", "cell": {"atoms": "In24 Ga24 Zn24 O96", "side_Å": 12.86, "film's_density_g/cm³": 5.88}, "site": "cell 1, site 100 (Ga3), an O that was chosen at random, apart from its cell's others", "charges": [{"charge": "0", "start": {"vacant_O_site_in_the_perfect_film": {"its_metals_(and_how_many_O_each_has)": "Ga at 1.89 Å (5 O), Ga at 1.89 Å (4 O), Ga at 1.92 Å (5 O)", "Bader_charge_e": -1.34, "electron's_potential_energy_over_the_mean_at_O_eV": -0.28}, "hydrogen_is": "two H on metals", "hydrogen": [{"nearest_O_Å": 2.478, "its_metals": "Ga at 1.60 Å (4 O)", "other_H_Å": 2.343, "Bader_charge_e": -0.45}, {"nearest_O_Å": 2.477, "its_metals": "In at 1.81 Å (4 O), Zn at 1.85 Å (4 O)", "other_H_Å": 2.343, "Bader_charge_e": -0.42}]}, "search": "61 relaxations at neighbouring places, 30 NEBs and 39 saddles", "ionising": "It can give electrons to the conduction band, as it becomes H₂. In r²SCAN the lowest such way found has its top 0.98 eV over the start. That is only an upper bound, and has no rate, since the band lies well over its true edge at this k-point.", "hops": [{"hop": "H moves among the metals", "saddles_on_the_way": 1, "H_moves_Å": [2.45, 0.49], "film's_change": {"furthest_move": "O by 1.18 Å", "move_over_0.5_Å": "4 O, 2 Zn and 1 In", "bonds_broken": "1 In–O, 1 Ga–O and 3 Zn–O", "bonds_made": "2 In–O and 3 Zn–O"}, "saddle": {"its_unstable_mode_moves_most": "H", "hydrogen": [{"nearest_O_Å": 2.465, "its_metals": "Ga at 1.64 Å (4 O)", "other_H_Å": 3.65, "Bader_charge_e": -0.46}, {"nearest_O_Å": 2.553, "its_metals": "In at 1.83 Å (4 O)", "other_H_Å": 3.65, "Bader_charge_e": -0.44}], "atoms_within_3.5_Å_of_the_moving_H_xyz": "H 0.00 0.00 0.00; Ga -0.98 -0.46 -1.23; Ga 1.83 -0.02 -1.27; O 0.36 0.40 -2.41; O -0.39 -2.39 -0.55; O -0.78 -0.86 2.24; Ga -0.67 0.97 2.35; O -2.15 1.08 -1.11; O 2.50 1.15 -0.05; Ga -0.68 -2.41 1.28; O 2.31 -1.75 -1.12; O -0.01 3.20 -0.39; O -1.88 2.14 1.64; O 0.89 1.86 2.56; In -0.43 2.50 -2.25", "imaginary_wavenumber_cm⁻¹": 87}, "end": {"hydrogen_is": "two H on metals", "hydrogen": [{"nearest_O_Å": 2.393, "its_metals": "Ga at 1.71 Å (4 O), Ga at 1.80 Å (4 O)", "other_H_Å": 4.0, "Bader_charge_e": -0.47}, {"nearest_O_Å": 2.519, "its_metals": "In at 1.81 Å (4 O), Zn at 2.25 Å (4 O)", "other_H_Å": 4.0, "Bader_charge_e": -0.42}]}, "end_over_the_start_eV": {"r²SCAN": 0.25, "HSE06": 0.28, "DD-PBE0": 0.28, "HISS": 0.32, "HSE06, relaxed": 0.3}, "barrier_eV": {"r²SCAN": 0.43, "HSE06": 0.48, "DD-PBE0": 0.49, "HISS": 0.57, "HSE06, relaxed": 0.5}, "barrier's_range_across_methods": {"eV": 0.14, "percent_of_their_mean": 29}, "zero-point_change_eV": -0.08, "rates": {"100 °C": {"prefactor_THz": 800.0, "log10_of_the_rate_per_second": {"r²SCAN": 9.1, "HSE06": 8.4, "DD-PBE0": 8.3, "HISS": 7.2, "HSE06, relaxed": 8.2}, "range_in_decades": 1.9, "H's_rate_over_D's": 1.2}, "250 °C": {"prefactor_THz": 580.0, "log10_of_the_rate_per_second": {"r²SCAN": 10.6, "HSE06": 10.2, "DD-PBE0": 10.1, "HISS": 9.3, "HSE06, relaxed": 10.0}, "range_in_decades": 1.4, "H's_rate_over_D's": 1.1}, "400 °C": {"prefactor_THz": 500.0, "log10_of_the_rate_per_second": {"r²SCAN": 11.5, "HSE06": 11.1, "DD-PBE0": 11.1, "HISS": 10.4, "HSE06, relaxed": 11.0}, "range_in_decades": 1.1, "H's_rate_over_D's": 1.1}}}, {"hop": "from two H on metals to one H on metal and a hydroxyl", "saddles_on_the_way": 2, "H_moves_Å": [2.48, 0.26], "film's_change": {"furthest_move": "O by 0.85 Å", "move_over_0.5_Å": "1 O, 1 In and 1 Ga", "bonds_broken": "1 In–O and 2 Ga–O", "bonds_made": "2 In–O and 1 Ga–O"}, "saddle": {"its_unstable_mode_moves_most": "H", "hydrogen": [{"nearest_O_Å": 1.326, "next_O_Å": 2.67, "between_those_O_Å": 3.03, "nearest_O's_metals": "Ga at 2.05 Å (5 O), In at 2.13 Å (5 O), In at 2.18 Å (6 O)", "its_metals": "Ga at 1.71 Å (3 O)", "other_H_Å": 3.407, "Bader_charge_e": 0.09}, {"nearest_O_Å": 2.453, "its_metals": "In at 1.81 Å (4 O), Zn at 2.12 Å (4 O)", "other_H_Å": 3.407, "Bader_charge_e": -0.43}], "atoms_within_3.5_Å_of_the_moving_H_xyz": "H 0.00 0.00 0.00; O -0.40 0.90 -0.89; Ga 0.79 -1.49 -0.32; Ga -1.89 0.70 1.60; O 2.19 -0.58 -1.40; In -1.90 -0.33 -1.86; O -0.46 -1.98 -1.75; In 1.46 1.79 -1.47; O -0.19 1.21 2.49; O -2.83 -0.27 0.23; O 1.75 2.29 0.50; O -1.78 2.41 0.77; Zn 0.17 2.88 1.40; Ga -1.52 2.60 -1.17; Ga 1.11 0.13 3.19; H -1.42 -3.02 0.68; O 1.58 -1.50 2.64", "imaginary_wavenumber_cm⁻¹": 1281}, "end": {"hydrogen_is": "one H on metal and a hydroxyl", "hydrogen": [{"nearest_O_Å": 0.985, "next_O_Å": 2.54, "between_those_O_Å": 2.85, "nearest_O's_metals": "Ga at 2.11 Å (5 O), In at 2.23 Å (5 O), In at 2.25 Å (6 O)", "other_H_Å": 4.061, "Bader_charge_e": 0.51}, {"nearest_O_Å": 2.439, "its_metals": "In at 1.82 Å (4 O), Zn at 1.99 Å (4 O)", "other_H_Å": 4.061, "Bader_charge_e": -0.43}], "trapped_electrons": {"of_the_highest_filled_level": "Ga with 3 O has 30% (and gains 0.93 e)"}}, "end_over_the_start_eV": {"r²SCAN": 0.81, "HSE06": 0.91, "DD-PBE0": 0.97, "HISS": 1.16, "HSE06, relaxed": 0.91}, "barrier_eV": {"r²SCAN": 1.21, "HSE06": 1.33, "DD-PBE0": 1.37, "HISS": 1.51, "HSE06, relaxed": 1.34}, "barrier's_range_across_methods": {"eV": 0.3, "percent_of_their_mean": 22}, "zero-point_change_eV": -0.1, "rates": {"100 °C": {"prefactor_THz": 2300.0, "log10_of_the_rate_per_second": {"r²SCAN": -1.0, "HSE06": -2.6, "DD-PBE0": -3.1, "HISS": -5.0, "HSE06, relaxed": -2.7}, "range_in_decades": 4.0, "H's_rate_over_D's": 4.0}, "250 °C": {"prefactor_THz": 670.0, "log10_of_the_rate_per_second": {"r²SCAN": 3.2, "HSE06": 2.0, "DD-PBE0": 1.7, "HISS": 0.3, "HSE06, relaxed": 1.9}, "range_in_decades": 2.9, "H's_rate_over_D's": 2.3}, "400 °C": {"prefactor_THz": 420.0, "log10_of_the_rate_per_second": {"r²SCAN": 5.6, "HSE06": 4.7, "DD-PBE0": 4.4, "HISS": 3.3, "HSE06, relaxed": 4.6}, "range_in_decades": 2.2, "H's_rate_over_D's": 1.9}}, "notes": ["At the end, in r²SCAN, the highest filled level lies over the conduction edge or within 0.3 eV of it, so in a larger cell the band may take its electrons."]}, {"hop": "from two H on metals to H₂", "saddles_on_the_way": 5, "H_moves_Å": [1.79, 2.26], "film's_change": {"furthest_move": "O by 1.35 Å", "move_over_0.5_Å": "8 O, 5 Ga and 1 In", "bonds_broken": "7 Ga–O", "bonds_made": "3 In–O, 2 Ga–O and 1 Zn–O"}, "saddle": {"its_unstable_mode_moves_most": "H", "hydrogen": [{"nearest_O_Å": 2.516, "its_metals": "Ga at 1.65 Å (4 O)", "other_H_Å": 0.997, "Bader_charge_e": -0.32}, {"nearest_O_Å": 2.548, "its_metals": "Ga at 1.86 Å (3 O), Ga at 1.87 Å (3 O)", "other_H_Å": 0.997, "Bader_charge_e": -0.1}], "atoms_within_3.5_Å_of_the_moving_H_xyz": "H 0.00 0.00 0.00; H -0.71 0.26 0.64; Ga 0.89 0.09 -1.64; Ga 1.12 -1.46 0.35; Ga -1.68 1.60 0.63; O 1.61 -0.62 1.88; O -0.01 1.67 -2.05; O -0.20 -2.77 0.28; O -2.68 0.72 -0.86; O -0.24 -1.03 -2.71; Ga 1.34 1.13 2.36; O 0.12 2.39 1.81; O 2.66 -1.79 -0.54; Zn -1.73 -2.46 1.67; In -1.75 0.62 -2.93", "imaginary_wavenumber_cm⁻¹": 430}, "end": {"hydrogen_is": "H₂", "hydrogen": [{"nearest_O_Å": 2.116, "other_H_Å": 0.758, "Bader_charge_e": 0.07}, {"nearest_O_Å": 2.496, "other_H_Å": 0.758, "Bader_charge_e": -0.12}], "trapped_electrons": {"of_the_highest_filled_level": "Ga with 3 O has 21% (and gains 0.78 e), Ga with 3 O has 14% (and gains 0.46 e)", "closest_of_those_metals": "Ga–Ga at 2.37 Å, against 2.78 in the perfect film"}}, "end_over_the_start_eV": {"r²SCAN": 0.5, "HSE06": 0.65, "DD-PBE0": 0.68, "HISS": 0.79, "HSE06, relaxed": 0.66}, "barrier_eV": {"r²SCAN": 1.22, "HSE06": 1.42, "DD-PBE0": 1.48, "HISS": 1.62, "HSE06, relaxed": 1.44}, "barrier's_range_across_methods": {"eV": 0.4, "percent_of_their_mean": 28}, "zero-point_change_eV": -0.08, "rates": {"100 °C": {"prefactor_THz": 1900.0, "log10_of_the_rate_per_second": {"r²SCAN": -1.2, "HSE06": -3.9, "DD-PBE0": -4.7, "HISS": -6.6, "HSE06, relaxed": -4.1}, "range_in_decades": 5.4, "H's_rate_over_D's": 1.3}, "250 °C": {"prefactor_THz": 1400.0, "log10_of_the_rate_per_second": {"r²SCAN": 3.4, "HSE06": 1.5, "DD-PBE0": 0.9, "HISS": -0.5, "HSE06, relaxed": 1.3}, "range_in_decades": 3.8, "H's_rate_over_D's": 1.2}, "400 °C": {"prefactor_THz": 1300.0, "log10_of_the_rate_per_second": {"r²SCAN": 6.0, "HSE06": 4.5, "DD-PBE0": 4.1, "HISS": 3.0, "HSE06, relaxed": 4.4}, "range_in_decades": 3.0, "H's_rate_over_D's": 1.2}}, "notes": ["Its prefactor is unusually large, as the modes are much softer at the saddle. The harmonic rate may be too high, or another of its saddles may limit it."]}]}], "note_on_the_runs": "A run of rough relaxations has up to four, with the time of all and the steps of the longest.", "run_times": ["rough r²SCAN relaxations of a search, in our DFT code, 16 runs (169 atoms): 311 to 620 s each on 8 vCPUs (AMD EPYC).", "rough r²SCAN bands, with their saddles and descents, in our DFT code, 30 runs (169 atoms): 247 to 2,542 s each on 8 vCPUs (AMD EPYC).", "r²SCAN saddle search and single point, in our DFT code, 4 runs (169 atoms): 330 to 640 s each on 8 vCPUs (AMD EPYC).", "single points in HSE06, DD-PBE0, HISS, with the search for lower states, in our DFT code, 6 runs (169 atoms): 38 to 97 s each on one H200.", "HSE06 saddle search and single point, in our DFT code, 3 runs (169 atoms): 27 to 45 s each on one H200.", "r²SCAN relaxation and single point, in our DFT code, 3 runs (169 atoms): 209 to 256 s each on 8 vCPUs (AMD EPYC).", "HSE06 relaxation and single point, in our DFT code, 3 runs (169 atoms): 24 to 25 s each on one H200.", "the whole cell's rough r²SCAN force constants, by finite differences, in our DFT code, 4 runs (169 atoms): 174 to 193 s each on one H200."]}